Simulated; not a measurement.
{"series": "Pairs of Ta on a site of Zr with a defect on a site of O in monoclinic ZrO2, at the charge +1", "what_changes": "the partner", "about": "These values are gathered from the members' own records, and the series may have further members that aren't given here. A pair of members is compared in the methods that have both. The methods disagree on it if two put it in opposite orders, each by more than any stated margin, and it's otherwise too close to tell if one is within that margin. Signs are counted likewise. A percentage is null where the mean size is within the margin. Agreement between methods doesn't show that they're right.", "quantities": [{"quantity": "the relaxation volume with the Fermi level tied to the conduction band's edge, in Å³", "methods_and_checks": ["Plane-wave PAW DFT, from supercells' stresses, with each method on its own lattice. Against measurements, and as a share of their mean size, HSE06 missed the volumes of 12 dopants in Si, Ge, GaAs and diamond by 20% on average, the pressure shifts of 16 levels in Si, Ge, GaAs and InP by 19%, and the traceless dipoles of 6 defects in Si and diamond by 26%, with every clear sign right. Most of those levels' shifts are largely the band's own. No other host was checked, and so no oxide or nitride."], "members": [{"member": "Cl on a site of O", "HSE06": 1.8, "DD-r²SCAN": -0.8, "r²SCAN": -0.2}, {"member": "a vacancy of O", "HSE06": -5.1, "DD-r²SCAN": -5.7, "r²SCAN": -5.8}], "agreement": {"margin": 0.7, "all methods": {"on_each_member's_sign": {"agree": 1, "disagree": 1}, "on_each_pair's_order": {"agree": 1, "disagree": 0}}, "DD-r²SCAN against HSE06": {"on_each_member's_sign": {"agree": 1, "disagree": 1}, "on_each_pair's_order": {"agree": 1, "disagree": 0}, "mean_difference": -1.6, "mean_absolute_difference_as_percent_of_the_mean_size": 46.4, "mean_absolute_difference_in_changes_between_members_as_percent_of_their_mean_size": 29.0}, "r²SCAN against HSE06": {"on_each_member's_sign": {"agree": 1, "disagree": 0, "too_close_to_tell": 1}, "on_each_pair's_order": {"agree": 1, "disagree": 0}, "mean_difference": -1.35, "mean_absolute_difference_as_percent_of_the_mean_size": 39.1, "mean_absolute_difference_in_changes_between_members_as_percent_of_their_mean_size": 18.8}}}]}